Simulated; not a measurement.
{"formula": "Mg3Ta6O11", "space_group": "P-3m1", "property": "band gap", "method": {"name": "HSE06, without phonons or spin–orbit coupling, but for the values that name the coupling", "program": "dft", "known_error": "In our tests on 150 semiconductors to which it gave 1 to 4 eV, HSE06 missed the measured gap by 0.3 eV on average, and was up to about 1 eV too narrow in ionic ones."}, "notes": ["The change that spin–orbit coupling makes to the gap is from HSE06 made self-consistent with it.", "In our tests on 16 gaps under 4 eV, HSE06 with the coupling was 0.2 eV narrower than measured on average, and it can be 1 eV narrower in an ionic crystal."], "values": {"band_gap_eV": 1.35, "gap_type": "indirect", "valence_top_at": "Γ", "conduction_bottom_at": "L", "least_direct_gap_eV": 1.72, "least_direct_gap_at": "L", "band_gap_with_spin_orbit_eV": 1.17, "least_direct_gap_with_spin_orbit_eV": 1.67}, "structure": {"cell": {"a": 6.043, "c": 7.466}, "sites": [["Mg", "1a", 0, 0, 0], ["Mg", "2d", "1/3", "2/3", 0.0745], ["Ta", "6i", 0.1532, 0.8468, 0.6519], ["O", "2d", "1/3", "2/3", 0.8091], ["O", "3f", 0.5, 0, 0.5], ["O", "6i", 0.1563, 0.8437, 0.1725]], "relaxed_in": "r²SCAN", "starting_structure": "a guess, made by putting other elements into another crystal's structure, and relaxing or resizing it with learned potentials"}, "ground_state": {"method": "r²SCAN", "program": "dft", "energy_above_hull_meV_per_atom": 6, "band_gap_eV": 0.67, "band_gap_with_spin_orbit_eV": 0.51, "magnetic_order": "none"}, "run_times": {"this_property": ["HSE06 single point with band energies, 2 runs (20 atoms): 22 s (18 k-points, bands at 1 k-point) and 75 s (100 k-points, bands at 2 k-points) on 16 vCPUs (AMD EPYC).", "HSE06+SOC single point with band energies (20 atoms, 18 k-points, bands at 1 k-point): 2.7 min on 16 vCPUs (AMD EPYC).", "Together these used 69 vCPU-minutes."]}}